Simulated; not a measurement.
{"formula": "Zr2Mn2C3", "space_group": "C2/m", "property": "magnetocrystalline anisotropy and orbital moments", "method": {"name": "r²SCAN with spin–orbit coupling, in the projected form, by second variation, summed by tetrahedra", "program": "dft", "known_error": "On 20 ferromagnetic metals in our tests, given their measured structures and orders, it had the measured easy direction for 16 and the anisotropy constant within a factor of two for 10, but another order can reverse its sign. r²SCAN has no unique form for spins that can tilt. On 60 random magnets with small cells, in the DFT code but with smearing, older PAW data and coarser k-meshes, the spin–orbit part in its multicollinear form, which we trust less, differed from the projected form's by a median of 21%, and had the other sign for 6. In the projected form, second variation came within 10% of self-consistent runs for 56 of the 58 of those that had both."}, "notes": ["These values belong to the calculated collinear order, which may well not be the real one, and another order would have others.", "In the calculated order, spins are opposed in half of the Mn–Mn pairs at 2.80 Å and in all at 3.20 Å. The real crystal's pattern can be another.", "The anisotropy is for 0 K, and includes the dipolar energy. We haven't tested the orbital moments against measurements.", "The remaining notes are on the crystal's structure and ground state.", "r²SCAN can give a metal moments that are too large, or that the real one lacks, and can choose the wrong order."], "caution": "The crystal's structure or ground state is in some doubt; see the notes after the results.", "structure": {"cell": {"a": 10.776, "b": 3.199, "c": 5.244, "beta": 108.25}, "sites": [["Zr", "4i", 0.3863, 0, 0.157], ["Mn", "4i", 0.1484, 0, 0.3417], ["C", "2a", 0, 0, 0], ["C", "4i", 0.2462, 0, 0.7353]], "relaxed_in": "r²SCAN", "starting_structure": "a guess, made by putting other elements into a known structure and scaling its cell"}, "values": {"anisotropy_constant_MJ_per_m3": 0.35, "anisotropy_energy_meV_per_magnetic_atom": 0.095, "easy_axis": "[0.43 1 −0.52]", "hard_axis": "[−0.11 1 0.18]", "direction_is_clear_of_the_k_point_error": true, "orbital_moments_μB": {"spins along [0.43 1 −0.52]": {"Mn": 0.002}, "spins along [0.39 −0.08 1]": {"Mn": 0.01}}}, "ground_state": {"method": "r²SCAN", "program": "dft", "energy_above_hull_meV_per_atom": 64, "magnetic_order": "antiferromagnetic"}, "notes_on_the_results": {"notes": ["Spin–orbit coupling is added to the collinear state by second variation. In r²SCAN the spin moments within atomic spheres are Mn ±2.54 μB.", "The easiest direction is [0.43 1 −0.52]. Spins along [0.39 −0.08 1] cost 0.095 meV per magnetic atom more, and along [−0.11 1 0.18], the hardest, 0.111. The barrier between the first two is K = 0.354 MJ/m³, to within about 0.004 from the k-points and how they are summed. The order has less symmetry than the crystal, and this is for the domain whose spins are reversed by the shortest step along [110] and kept by that along [1 −1 0].", "In meV per magnetic atom, the energy along [0.39 −0.08 1] less that along [0.43 1 −0.52] is made of +0.092 from spin–orbit coupling in second variation with smearing, −0.002 from removing the smearing and +0.005 from the dipolar fields between the atoms (without a sample's shape). Half the change in each element's spin–orbit energy is Zr −0.048, Mn +0.139, C −0.001. That splits what two elements cause together equally between them, and would add up to the first part if second order were exact.", "Orbital moments are means over a site's atoms, projected on orthogonalised (Löwdin) atomic orbitals, in second variation, and positive where parallel to the atom's spin.", "The dipolar part is summed over the spin density of the run without spin–orbit coupling. It leaves out each atom's field on itself, taking an atom to be all the points that lie nearest to it. With touching spheres as the atoms, it would be +0.020 meV per magnetic atom, in place of +0.005.", "In its projected form, r²SCAN sees the spin density only along the direction that is being tested, so a tilt of the spins away from that direction has no exchange field.", "The finest k-mesh has 1,960 points. The directions' energies are summed on it by tetrahedra, which have no smearing but converge more slowly with the k-mesh. The density, the spin and orbital moments and the elements' shares have a Gaussian smearing of 0.1 eV. The PAW data and the cutoff, of 528 eV, are the defaults of the DFT code.", "The remaining notes are on the crystal's structure and ground state.", "In its magnetic order, a distortion strains the crystal by up to 0.6% and shifts atoms by up to 0.05 Å, which is averaged out in the structure that is given."]}, "run_times": {"this_property": ["r²SCAN single point (14 atoms, 245 k-points, spin-polarised): 94 s on 8 vCPUs (Intel Xeon).", "NumPy and SciPy, dipolar sum over the spin density: 11 s on 8 vCPUs (Intel Xeon).", "r²SCAN single point with force-theorem magnetic anisotropy, continued from the converged state (14 atoms, 245 k-points, 1,960-point k-mesh for the non-self-consistent bands, spin-polarised): 19 min on 8 vCPUs (Intel Xeon).", "Together these used 2.8 vCPU-hours."]}}